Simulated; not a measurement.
{"material": "amorphous Si₅₀Ta₃₉Sc₁₁ oxide", "family": "silicate, aluminate and oxynitride glasses", "design": {"Al": 0, "Mg": 0, "Sr": 0, "La": 0, "Y": 0, "Sc": 11, "Ta": 39, "Ti": 0, "nitrogen": 0}, "nominal_atomic_percent": {"Si": 15.92, "Ta": 12.42, "Sc": 3.5, "O": 68.15}, "method": "One small cell of this glass, which a learned potential quenched from the melt. r²SCAN in the DFT code relaxed the atoms without spin, in a cell whose volume the potential had set, and HSE06 was run on the result. A gap lies between a cell's highest filled and lowest empty levels at Γ, so tail and defect states count. The formation energy is from the elements' crystals and O₂ and N₂ molecules, with no correction. The quench is many orders of magnitude faster than any real melt's, and the glass has no hydrogen or pores, so a deposited film may be denser or lighter. This composition may crystallise or unmix when it is really melted.", "check_against_measurements": "None of these values has been checked against measurements.", "atoms_in_the_cell": {"O": 55, "Sc": 4, "Si": 12, "Ta": 10}, "shows_crystalline_order": false, "formation_energy_ev_per_atom": -3.028, "r2scan_gap_ev": 4.111, "hse06_gap_ev": 5.267, "relaxation": {"converged": true, "steps": 9, "energy_change_ev": -0.196, "largest_force_left_ev_per_angstrom": 0.052}, "structure_from_the_learned_potential": {"cubic_cell_side_angstrom": 10.682, "positions_angstrom": {"O": [[6.904, 2.497, 1.733], [3.098, 5.483, 3.939], [9.136, 1.489, 5.36], [8.092, 7.398, 9.561], [5.367, 8.989, 10.559], [3.383, 10.273, 2.563], [3.072, 3.856, 8.894], [7.877, 0.606, 3.218], [9.067, 4.929, 8.469], [9.514, 1.365, 1.319], [10.049, 4.315, 6.031], [8.638, 7.422, 3.472], [1.866, 9.732, 6.655], [5.549, 0.424, 1.24], [1.191, 8.356, 8.977], [3.789, 7.677, 1.781], [6.013, 8.735, 3.005], [1.875, 5.464, 1.43], [6.46, 8.05, 6.774], [4.437, 9.407, 5.956], [2.811, 7.035, 6.464], [0.599, 3.463, 8.199], [9.865, 9.707, 9.897], [5.034, 5.693, 7.95], [1.467, 1.474, 2.56], [6.792, 4.685, 9.873], [2.548, 1.667, 7.454], [10.225, 5.504, 0.065], [7.184, 3.135, 5.949], [0.672, 8.707, 1.5], [9.995, 9.953, 4.121], [2.918, 0.981, 4.687], [5.327, 6.473, 5.075], [5.246, 1.276, 6.075], [0.682, 7.48, 5.112], [9.052, 2.975, 3.174], [8.002, 5.735, 1.439], [9.842, 8.529, 7.195], [2.975, 9.762, 10.36], [8.055, 5.045, 4.161], [0.458, 3.337, 1.117], [5.46, 3.099, 7.857], [7.56, 10.289, 8.292], [4.947, 2.785, 0.036], [7.603, 9.873, 5.311], [4.052, 8.101, 8.533], [4.127, 2.143, 2.501], [5.191, 5.086, 2.78], [0.976, 0.754, 0.131], [4.855, 3.831, 5.231], [4.559, 10.562, 8.288], [0.595, 6.063, 7.399], [4.332, 5.469, 0.081], [10.31, 5.531, 2.69], [2.288, 4.026, 6.314]], "Sc": [[6.184, 10.185, 6.825], [6.925, 7.998, 4.617], [10.566, 8.273, 3.422], [1.676, 5.627, 5.421]], "Si": [[4.676, 5.154, 4.333], [0.367, 4.922, 1.314], [2.977, 1.086, 3.056], [8.68, 5.87, 2.905], [5.362, 2.011, 1.379], [0.44, 1.731, 1.305], [8.289, 1.845, 2.276], [8.715, 0.125, 4.546], [10.407, 4.702, 7.626], [2.16, 3.239, 7.708], [4.269, 9.427, 9.427], [5.618, 2.852, 6.288]], "Ta": [[4.708, 7.213, 6.987], [8.351, 5.627, 10.166], [1.067, 8.04, 7.07], [3.337, 0.27, 6.387], [8.743, 8.958, 8.659], [4.864, 9.372, 1.724], [4.917, 4.18, 9.354], [8.756, 3.386, 5.013], [3.696, 5.857, 1.757], [1.049, 9.518, 10.574]]}}, "structure_relaxed_by_dft": {"cubic_cell_side_angstrom": 10.682, "positions_angstrom": {"O": [[6.931, 2.518, 1.766], [3.098, 5.492, 3.914], [9.052, 1.456, 5.376], [8.03, 7.37, 9.567], [5.398, 9.017, 10.531], [3.404, 10.279, 2.533], [3.088, 3.847, 8.937], [7.877, 0.592, 3.21], [9.068, 4.961, 8.455], [9.536, 1.369, 1.338], [10.074, 4.246, 6.043], [8.628, 7.401, 3.486], [1.848, 9.746, 6.655], [5.586, 0.424, 1.275], [1.207, 8.368, 8.948], [3.794, 7.679, 1.784], [6.025, 8.752, 2.976], [1.863, 5.517, 1.42], [6.444, 8.047, 6.755], [4.44, 9.435, 5.968], [2.792, 7.068, 6.473], [0.615, 3.497, 8.229], [9.854, 9.657, 9.927], [5.048, 5.678, 7.958], [1.475, 1.462, 2.564], [6.82, 4.616, 9.868], [2.557, 1.716, 7.422], [10.215, 5.486, 0.046], [7.162, 3.177, 5.988], [0.696, 8.724, 1.481], [9.98, 9.942, 4.126], [2.913, 0.976, 4.676], [5.301, 6.484, 5.074], [5.244, 1.279, 6.061], [0.664, 7.498, 5.082], [9.084, 2.938, 3.223], [8.007, 5.746, 1.428], [9.831, 8.565, 7.216], [2.99, 9.682, 10.391], [8.063, 5.014, 4.149], [0.498, 3.339, 1.124], [5.405, 3.113, 7.839], [7.537, 10.21, 8.302], [4.967, 2.785, 0.067], [7.573, 9.831, 5.288], [4.091, 8.084, 8.533], [4.143, 2.144, 2.511], [5.199, 5.133, 2.758], [1.001, 0.755, 0.132], [4.857, 3.836, 5.191], [4.535, 10.572, 8.288], [0.557, 6.085, 7.352], [4.345, 5.49, 0.068], [10.301, 5.516, 2.68], [2.313, 4.116, 6.367]], "Sc": [[6.174, 10.186, 6.826], [6.871, 7.994, 4.603], [10.555, 8.278, 3.433], [1.704, 5.665, 5.403]], "Si": [[4.674, 5.174, 4.305], [0.371, 4.935, 1.298], [2.989, 1.079, 3.05], [8.673, 5.854, 2.899], [5.399, 2.011, 1.415], [0.456, 1.738, 1.308], [8.312, 1.843, 2.298], [8.679, 0.096, 4.543], [10.415, 4.712, 7.626], [2.17, 3.269, 7.729], [4.277, 9.424, 9.409], [5.589, 2.856, 6.268]], "Ta": [[4.716, 7.189, 7.008], [8.337, 5.616, 10.156], [1.068, 8.047, 7.073], [3.315, 0.261, 6.385], [8.735, 8.917, 8.685], [4.874, 9.38, 1.686], [4.924, 4.147, 9.376], [8.734, 3.36, 5.049], [3.697, 5.871, 1.733], [1.055, 9.534, 10.571]]}}, "run_times": ["a learned potential's quench at 7 K/ps in LAMMPS, 4 melts to a run, 4 runs (402 atoms): 3,813 to 3,920 s each on 4 vCPUs (AMD EPYC).", "a learned potential's quench of 6 small cells in LAMMPS (79 atoms): 157 s on 4 vCPUs (AMD EPYC).", "r²SCAN relaxation, 6 runs (78 to 81 atoms): 33 to 177 s each on 16 vCPUs (AMD EPYC, Intel Xeon).", "r²SCAN single point, 6 runs (78 to 81 atoms): 5 to 18 s each on 16 vCPUs (AMD EPYC, Intel Xeon).", "HSE06 single point, 6 runs (78 to 81 atoms): 12 to 33 s each on 16 vCPUs (AMD EPYC, Intel Xeon)."]}